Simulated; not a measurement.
{"series": "Al in conducting carbides, between the sites", "what_changes": "the host", "about": "These values are gathered from the members' own records, and the series may have further members that aren't given here. A pair of members is compared in the methods that have both. The methods disagree on it if two put it in opposite orders, each by more than any stated margin, and it's otherwise too close to tell if one is within that margin. Signs are counted likewise. A percentage is null where the mean size is within the margin. Agreement between methods doesn't show that they're right.", "quantities": [{"quantity": "the solution energy from the guest's element, in eV", "methods_and_checks": [{"for": ["Ti₃SiC₂", "NbC", "Mo₂C", "hexagonal MoC", "HfC", "TaC", "Ta₂C", "W₂C"], "about": "Calculated in the DFT code at 0 K, at r²SCAN's structures, which began from a learned potential's search. The other methods are single points. These solution energies haven't been checked against measurements."}, {"for": ["VC"], "about": "The other methods are single points. These solution energies haven't been checked against measurements."}], "members": [{"member": "Ti₃SiC₂", "note": "In its lowest form the guest has taken a host atom's site, and pushed that atom out. Its own record lists a doubt.", "r²SCAN": 1.43, "PBEsol": 1.52, "RPBE": 1.47, "optB86b-vdW": 1.62}, {"member": "VC"}, {"member": "NbC", "note": "Its own record lists a doubt.", "r²SCAN": 6.74, "PBEsol": 7.04, "RPBE": 6.74, "optB86b-vdW": 6.81}, {"member": "Mo₂C", "r²SCAN": 4.48, "PBEsol": 4.54, "RPBE": 4.45, "optB86b-vdW": 4.35}, {"member": "hexagonal MoC", "r²SCAN": 5.51, "PBEsol": 5.73, "RPBE": 5.58, "optB86b-vdW": 5.54}, {"member": "HfC", "r²SCAN": 6.26, "PBEsol": 6.45, "RPBE": 6.18, "optB86b-vdW": 6.32}, {"member": "TaC", "r²SCAN": 8.1, "PBEsol": 8.24, "RPBE": 8.0, "optB86b-vdW": 8.01}, {"member": "Ta₂C", "r²SCAN": 5.59, "PBEsol": 5.12, "RPBE": 5.21, "optB86b-vdW": 5.17}, {"member": "W₂C", "r²SCAN": 4.75, "PBEsol": 4.63, "RPBE": 4.67, "optB86b-vdW": 4.44}]}, {"quantity": "the migration barrier as an interstitial, along the easiest direction, in eV", "methods_and_checks": [{"for": ["Ti₃SiC₂", "NbC", "Mo₂C", "hexagonal MoC", "HfC", "TaC", "Ta₂C", "W₂C"], "about": "Calculated in the DFT code at 0 K, at r²SCAN's structures, which began from a learned potential's search. The other methods are single points. Interstitials' barriers in compounds haven't been checked against measurements."}, {"for": ["VC"], "about": "The other methods are single points. Interstitials' barriers in compounds haven't been checked against measurements."}], "members": [{"member": "Ti₃SiC₂", "note": "In its lowest form the guest has taken a host atom's site, and pushed that atom out. Its own record lists a doubt.", "r²SCAN": 0.11, "PBEsol": 0.11, "RPBE": 0.1, "optB86b-vdW": 0.1}, {"member": "VC"}, {"member": "NbC", "note": "Its own record lists a doubt.", "r²SCAN": 2.49, "PBEsol": 2.45, "RPBE": 2.34, "optB86b-vdW": 2.43}, {"member": "Mo₂C", "r²SCAN": 1.02, "PBEsol": 1.02, "RPBE": 0.99, "optB86b-vdW": 1.0}, {"member": "hexagonal MoC", "r²SCAN": 2.13, "PBEsol": 1.63, "RPBE": 1.74, "optB86b-vdW": 1.83}, {"member": "HfC", "r²SCAN": 2.25, "PBEsol": 2.12, "RPBE": 2.08, "optB86b-vdW": 2.11}, {"member": "TaC", "r²SCAN": 2.5, "PBEsol": 2.47, "RPBE": 2.36, "optB86b-vdW": 2.44}, {"member": "Ta₂C", "r²SCAN": 3.53, "PBEsol": 3.65, "RPBE": 3.46, "optB86b-vdW": 3.52}, {"member": "W₂C", "r²SCAN": 0.96, "PBEsol": 1.09, "RPBE": 0.98, "optB86b-vdW": 1.05}]}]}